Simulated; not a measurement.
{"formula": "NbMnNi6", "space_group": "P4/mmm", "property": "plasma frequency and Fermi velocity", "method": {"name": "r²SCAN", "program": "The DFT code and BoltzTraP2 26.3.1", "known_error": "In our tests on 28 metals, its plasma frequencies missed the measured ones by 13% in the median and were mostly too high, most of all in the magnets Fe and FeSn, at 1.7 and 2.6 times the measured."}, "notes": ["BoltzTraP2 interpolated the bands from 1330 irreducible k-points. The sums over the Fermi surface are at 300 K, without spin–orbit coupling. The plasma frequency is Drude's, unscreened. All electrons are taken to have one mean free path λ, which isn't calculated. Correlations that make electrons heavier are left out.", "These are the figures of the magnetic order that is given, and can change much with that order.", "The remaining notes are on the crystal's structure and ground state.", "r²SCAN can give a metal moments that are too large, or that the real one lacks, and can choose the wrong order."], "structure": {"cell": {"a": 3.606, "c": 7.159}, "sites": [["Nb", "1a", 0, 0, 0], ["Mn", "1b", 0, 0, 0.5], ["Ni", "1c", 0.5, 0.5, 0], ["Ni", "1d", 0.5, 0.5, 0.5], ["Ni", "4i", 0, 0.5, 0.2521]], "relaxed_in": "r²SCAN", "starting_structure": "a guess, made by putting other elements into a known structure and scaling its cell"}, "values": {"plasma_frequency_eV": 3.13, "rms_fermi_velocity_1e5_m_per_s": 2.86, "resistivity_times_mean_free_path_1e-16_ohm_m2": 18.9, "lowest_plasma_frequency_eV": 2.44, "highest_plasma_frequency_eV": 3.42, "resistivity_times_mean_free_path_along_best_axis_1e-16_ohm_m2": 16.6, "resistivity_times_mean_free_path_along_worst_axis_1e-16_ohm_m2": 26.3, "spin_polarisation_of_current_percent": 26}, "ground_state": {"method": "r²SCAN", "program": "dft", "energy_above_hull_meV_per_atom": 16, "magnetic_order": "ferromagnetic"}, "notes_on_the_results": {"notes": ["The plasma frequency is 3.42 eV in the ab plane and 2.44 along c, with a root mean square of 3.13.", "The resistivity times λ is 16.6 × 10⁻¹⁶ Ω m² in the ab plane and 26.3 along c, with a harmonic mean of 18.9.", "The mean plasma frequency is 2.48 eV for the majority spin and 1.91 eV for the minority spin, which add in squares. In these sums the two spins have 0.13 and 0.40 states per eV and atom, with root-mean-square velocities of 4.54 and 2.01 × 10⁵ m/s. With one relaxation time, the current's spin polarisation is 26%, in favour of the majority spin."]}, "run_times": {"this_property": ["r²SCAN single point with band energies, 9 runs (8 atoms, 968 k-points, spin-polarised): from 12 s (bands at 444 k-points) to 27 s (bands at 500 k-points) on 16 vCPUs, summing to 2.9 min.", "BoltzTraP2, band interpolation and Boltzmann transport, 4 runs (8 atoms, 13 bands): from 8 s (90 irreducible k-points) to 24 s (1,330 irreducible k-points) on 4 vCPUs (AMD EPYC), summing to 54 s.", "Together these used 49 vCPU-minutes."]}}